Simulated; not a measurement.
{"series": "Adsorption of Cl on β-Ga₂O₃(010)", "what_changes": "how the surface is ended", "about": "These values are gathered from the members' own records, and the series may have further members that aren't given here. A pair of members is compared in the methods that have both. The methods disagree on it if two put it in opposite orders, each by more than any stated margin, and it's otherwise too close to tell if one is within that margin. Signs are counted likewise. A percentage is null where the mean size is within the margin. Agreement between methods doesn't show that they're right.", "quantities": [{"quantity": "adsorption energy, in eV", "methods_and_checks": ["Plane-wave PAW DFT, with one adsorbate in a periodic slab's cell. A learned potential proposed the poses, r²SCAN+rVV10 relaxed the best, and the other functionals took its lowest structure, which they relaxed again on metals and left as it was elsewhere, so another form may be lower in them. Each value is for the lowest structure found in which the adsorbate stays whole, counted from the clean slab and the free adsorbate, and is negative for binding. A member that reacted in every start, or in effect in its lowest structure, is missing. Reactions weren't searched for and no barrier was calculated, so a member with no remark on a lower product may be only metastable too. Members can also differ in their cell, as each one's coverage shows, and unlike surfaces in their slab's thickness and in how fully they're ended."], "members": [{"member": "bare β-Ga₂O₃(010)", "note": "0.7 per nm²; Cl bonded to the surface's Ga at 2.34 Å; counted from a metastable form of the clean slab; on a denser k-mesh than usual; this state may have a partly filled band, so its energy may depend more than usual on the coverage; its class is unchecked against measurements; its own record has a doubt", "r²SCAN+rVV10": -2.77, "rev-vdW-DF2": -2.73, "RPBE-D3": -2.56}, {"member": "fluorinated β-Ga₂O₃(010), with 2.9 terminal F and 8.7 bridging F per nm²", "note": "0.7 per nm²; Cl bonded to the surface's Ga at 2.40 Å; counted from a metastable form of the clean slab; its class is unchecked against measurements", "r²SCAN+rVV10": -0.97, "rev-vdW-DF2": -0.93, "RPBE-D3": -0.69, "HSE06-D3": -0.77, "ωB97M-V": -0.64}, {"member": "hydroxylated β-Ga₂O₃(010), with 5.8 terminal OH and 5.8 bridging OH per nm²", "note": "0.7 per nm²; Cl bonded to the surface's Ga at 2.43 Å, hydrogen-bonded; counted from a metastable form of the clean slab; its class is unchecked against measurements", "r²SCAN+rVV10": -1.0, "rev-vdW-DF2": -0.99, "RPBE-D3": -0.82, "HSE06-D3": -0.74, "ωB97M-V": -0.51}], "agreement": {"margin": 0.05, "all methods": {"on_each_member's_sign": {"agree": 3, "disagree": 0}, "on_each_pair's_order": {"agree": 2, "disagree": 1}}, "rev-vdW-DF2 against r²SCAN+rVV10": {"on_each_member's_sign": {"agree": 3, "disagree": 0}, "on_each_pair's_order": {"agree": 2, "disagree": 0, "too_close_to_tell": 1}, "mean_difference": 0.03, "mean_absolute_difference_as_percent_of_the_mean_size": 1.9, "mean_absolute_difference_in_changes_between_members_as_percent_of_their_mean_size": 1.7}, "RPBE-D3 against r²SCAN+rVV10": {"on_each_member's_sign": {"agree": 3, "disagree": 0}, "on_each_pair's_order": {"agree": 2, "disagree": 0, "too_close_to_tell": 1}, "mean_difference": 0.223, "mean_absolute_difference_as_percent_of_the_mean_size": 14.1, "mean_absolute_difference_in_changes_between_members_as_percent_of_their_mean_size": 5.6}, "HSE06-D3 against r²SCAN+rVV10": {"on_each_member's_sign": {"agree": 2, "disagree": 0}, "on_each_pair's_order": {"agree": 0, "disagree": 0, "too_close_to_tell": 1}, "mean_difference": 0.23, "mean_absolute_difference_as_percent_of_the_mean_size": 23.4, "mean_absolute_difference_in_changes_between_members_as_percent_of_their_mean_size": null}, "ωB97M-V against r²SCAN+rVV10": {"on_each_member's_sign": {"agree": 2, "disagree": 0}, "on_each_pair's_order": {"agree": 0, "disagree": 0, "too_close_to_tell": 1}, "mean_difference": 0.41, "mean_absolute_difference_as_percent_of_the_mean_size": 41.6, "mean_absolute_difference_in_changes_between_members_as_percent_of_their_mean_size": null}}}]}